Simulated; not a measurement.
{"formula": "GdSb3O9", "space_group": "P2_1/m", "property": "effective masses", "method": {"name": "r²SCAN without spin–orbit coupling or phonons, as the bare bands' conductivity masses, averaged over each edge's carriers at 300 K", "program": "The DFT code and BoltzTraP2 26.3.1", "known_error": "We have no test on magnets or on bands as narrow as its holes', whose masses depend strongly on the functional, and whose real carriers often hop as small polarons."}, "notes": ["A carrier's mass is the harmonic mean over directions.", "The distance to the next band is the least at one k-point, among the states within 0.1 eV of the edge.", "The moments are held in their order, which a real crystal may have lost at 300 K. Another order, even of nearly the same energy, can halve or double a heavy mass.", "Values are capped at 50 mₑ. A heavier mass is only rough, and the interpolation's noise can make it far too light.", "Coordinates of k are in the reciprocal axes of the conventional cell.", "The remaining notes are on the crystal's structure and ground state.", "The gap in r²SCAN is typically 20 to 30% too narrow, by our tests.", "r²SCAN can choose the wrong magnetic order, or give one to a crystal that really has none."], "values": {"electron_mass_mₑ": 0.42, "electron_masses_by_direction_mₑ": {"at 2° from the normal to the ab plane": 0.38, "at 2° from a": 0.44, "along b": 0.45}, "electron_density_of_states_mass_mₑ": 0.41, "effective_density_of_conduction_states_at_300_K_per_cm3": 6.6e+18, "conduction_bottom_at": "Γ", "distance_to_the_next_conduction_band_of_its_spin_eV": 1.53, "hole_mass_mₑ": 17, "hole_masses_by_direction_mₑ": {"along b": 6.3, "at 25° from the normal to the bc plane": "over 50", "at 7° from [10−1]": "over 50"}, "hole_density_of_states_mass_mₑ": 24, "effective_density_of_valence_states_at_300_K_per_cm3": 2.9e+21, "valence_top_at": "near k = (0.18, 0.24, −0.31)", "distance_to_the_next_valence_band_of_its_spin_eV": 0.0}, "structure": {"cell": {"a": 5.375, "b": 7.443, "c": 8.075, "beta": 93.67}, "sites": [["Gd", "2e", 0.0333, 0.25, 0.4356], ["Sb", "2a", 0, 0, 0], ["Sb", "4f", 0.471, 0.0051, 0.699], ["O", "2e", 0.112, 0.25, 0.987], ["O", "2e", 0.3435, 0.25, 0.658], ["O", "2e", 0.4153, 0.25, 0.309], ["O", "4f", 0.1469, 0.5586, 0.7806], ["O", "4f", 0.2663, 0.5392, 0.4719], ["O", "4f", 0.3198, 0.5648, 0.114]], "relaxed_in": "r²SCAN", "starting_structure": "a guess, made by putting other elements into another crystal's structure, and relaxing or resizing it with learned potentials"}, "ground_state": {"method": "r²SCAN", "program": "dft", "energy_above_hull_meV_per_atom": 0, "magnetic_order": "antiferromagnetic"}, "notes_on_the_results": {"notes": ["The valence band comes within 0.02 eV of its top at Γ too.", "Holes, whose edge lies at a point near k = (0.18, 0.24, −0.31): 6.31 mₑ along b, 97 at 25° from the normal to the bc plane and 220 at 7° from [10−1], with a harmonic mean of 17.3. Their band comes within 0.02 eV of that edge at Γ, where the gap counts as direct. Their density-of-states mass, with all bands and valleys, is 23.6 mₑ. At the edge's own wavevector, the next band of its spin lies 0.23 eV lower. Among the states within 0.1 eV of the edge, that vertical distance falls to zero."]}, "run_times": {"this_property": ["r²SCAN single point with band energies, 7 runs (26 atoms, 126 k-points, spin-polarised): from 23 s (bands at 1 k-point) to 4.8 min (bands at 320 k-points) on 16 vCPUs, summing to 20 min.", "BoltzTraP2, band interpolation and Boltzmann transport (26 atoms, 12 bands, 820 irreducible k-points): 33 s on 4 vCPUs (AMD EPYC).", "Together these used 5.4 vCPU-hours."]}}